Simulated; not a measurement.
{"formula": "Fr2RbAsI6", "space_group": "Fm-3m", "property": "band gap", "method": {"name": "HSE06, without phonons or spin–orbit coupling, but for the values that name the coupling", "program": "dft", "known_error": "In our tests on 150 semiconductors to which it gave 1 to 4 eV, HSE06 missed the measured gap by 0.3 eV on average, and was up to about 1 eV too narrow in ionic ones."}, "notes": ["The change that spin–orbit coupling makes to the gap is from HSE06 made self-consistent with it.", "In our tests on 16 gaps under 4 eV, HSE06 with the coupling was 0.2 eV narrower than measured on average, and it can be 1 eV narrower in an ionic crystal.", "The remaining notes are on the crystal's structure and ground state.", "Nearly all the compounds of Fr from which the hull is built are copies of like elements' compounds, so a missing competing phase is likelier than usual."], "structure": {"cell": {"a": 12.433}, "sites": [["Fr", "8c", 0.25, 0.25, 0.25], ["Rb", "4a", 0, 0, 0], ["As", "4b", 0.5, 0.5, 0.5], ["I", "24e", 0.2711, 0, 0]], "relaxed_in": "r²SCAN+rVV10", "starting_structure": "a guess, made by putting other elements into another crystal's structure, with its cell estimated from like compounds, by learned potentials and a fit to DFT's volumes"}, "values": {"band_gap_eV": 3.07, "gap_type": "direct", "valence_top_at": "L", "conduction_bottom_at": "L", "least_direct_gap_eV": 3.07, "band_gap_with_spin_orbit_eV": 2.82, "least_direct_gap_with_spin_orbit_eV": 2.82}, "ground_state": {"method": "r²SCAN+rVV10", "program": "dft", "energy_above_hull_meV_per_atom": 80, "band_gap_eV": 2.54, "band_gap_with_spin_orbit_eV": 2.33, "magnetic_order": "none"}, "run_times": {"this_property": ["HSE06 single point with band energies (10 atoms, 3×3×3 k-mesh, bands at 3 k-points): 21 s on 32 vCPUs (Intel Xeon).", "HSE06 single point (10 atoms, 2×2×2 k-mesh): 16 s on 16 vCPUs (Intel Xeon).", "HSE06+SOC single point (10 atoms, 2×2×2 k-mesh): 2.0 min on 32 vCPUs (Intel Xeon).", "Together these used 80 vCPU-minutes."]}}